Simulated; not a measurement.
{"formula": "Ba2Te3O8", "space_group": "C2/c", "property": "effective masses", "method": {"name": "r²SCAN+rVV10 without spin–orbit coupling or phonons, as the bare bands' conductivity masses, averaged over each edge's carriers at 300 K", "program": "The DFT code and BoltzTraP2 26.3.1"}, "notes": ["A carrier's mass is the harmonic mean over directions.", "The distance to the next band is the least at one k-point, among the states within 0.1 eV of the edge.", "Spin–orbit coupling on its heavy atoms can change the masses markedly.", "Coordinates of k are in the reciprocal axes of the conventional cell.", "The remaining notes are on the crystal's structure and ground state.", "The gap in r²SCAN+rVV10 is typically 20 to 30% too narrow, by our tests."], "caution": "Some of these results are doubtful; see the notes after them.", "values": {"electron_mass_mₑ": 3.0, "electron_masses_by_direction_mₑ": {"at 4° from a": 1.8, "along b": 2.8, "at 4° from the normal to the ab plane": 13}, "electron_density_of_states_mass_mₑ": 4.8, "effective_density_of_conduction_states_at_300_K_per_cm3": 2.7e+20, "conduction_bottom_at": "zone-boundary point k = (0.5, 0.5, −0.5)", "distance_to_the_next_conduction_band_eV": 0.0, "hole_mass_mₑ": 15, "hole_masses_by_direction_mₑ": {"along c": 10, "along b": 13, "normal to the bc plane": 35}, "hole_density_of_states_mass_mₑ": 16, "effective_density_of_valence_states_at_300_K_per_cm3": 1.6e+21, "valence_top_at": "zone-boundary point k = (0.5, 0.5, −0.5)", "distance_to_the_next_valence_band_eV": 0.0}, "structure": {"cell": {"a": 14.74, "b": 6.309, "c": 13.724, "beta": 98.93}, "sites": [["Ba", "8f", 0.2248, 0.1301, 0.3528], ["Te", "4e", 0, 0.8442, 0.25], ["Te", "8f", 0.1183, 0.0955, 0.084], ["O", "8f", 0.0522, 0.0245, 0.3496], ["O", "8f", 0.1219, 0.1225, 0.6843], ["O", "8f", 0.1738, 0.3016, 0.1693], ["O", "8f", 0.2202, 0.021, 0.5394]], "relaxed_in": "r²SCAN+rVV10", "starting_structure": "a guess, made by putting other elements into another crystal's structure, and relaxing or resizing it with learned potentials"}, "ground_state": {"method": "r²SCAN+rVV10", "program": "dft", "energy_above_hull_meV_per_atom": 96, "magnetic_order": "none"}, "notes_on_the_results": {"on_the_method": {"known_error": "We have no test on bands as narrow as its electrons' and holes', whose masses depend strongly on the functional, and whose real carriers often hop as small polarons."}}, "run_times": {"this_property": ["r²SCAN+rVV10 single point with band energies, 6 runs (26 atoms, 16 k-points): from 15 s (bands at 30 k-points) to 77 s (bands at 320 k-points) on 16 vCPUs (AMD EPYC), summing to 4.3 min.", "r²SCAN+rVV10 single point with band energies (26 atoms, 16 k-points, bands at 1 k-point): 19 s on 4 vCPUs (AMD EPYC).", "BoltzTraP2, band interpolation and Boltzmann transport (26 atoms, 10 bands, 533 irreducible k-points): 23 s on 4 vCPUs (AMD EPYC).", "Together these used 71 vCPU-minutes."]}}